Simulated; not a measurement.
{"material": "C2/c Nb₂O₅(100) on Cmc2₁ Ge₂ON₂(110)", "family": "junctions of semiconductors and insulators", "design": {"substrate": "Ge2ON2", "film": "Nb2O5", "fit": 1}, "method": "One abrupt interface between two stoichiometric slabs in vacuum, at 0 K, with the film strained to the substrate. Indices are on the axes of each space group's standard setting. Each crystal was relaxed beforehand in r²SCAN+rVV10 in VASP. The learned potential PET-MAD ranked its faces and endings, and with D3 chose the arrangement, and but for magnetic metals and some other magnets set the film's thinning and inner displacements and each slab's far face, which DFT holds as they are. r²SCAN+rVV10 in our DFT code (PAW, 480 eV, dipole correction) relaxed up to 6 Å on each side of the interface, and the same atoms of each slab alone, for up to three pairs of endings. The values are those of the pair with the highest work of separation less the cost of its two cuts, which is the potential's less what the bare slabs gain in DFT. Band edges are those of the unstrained bulk crystals in HSE06, plus any spin–orbit shift from r²SCAN in VASP, lined up by the atoms' potentials in each slab's middle, and followed to the interface along any field there.", "check_against_measurements": {"summary": "The valence offsets were compared with published measurements on 103 pairs, whatever face was measured, and the conduction offsets on 40, many of them derived from measured gaps. They were 0.91 and 0.93 eV off (root mean square). Half of the valence offsets were within 0.38 eV, but 19 missed by over 1 eV, and the worst by 3.9 eV. Sorted afterwards, those with a face that is said to be made neutral by a partly filled plane, or with a warning of a field, did no better than predicting no change, and those with a gap of over 6 eV were about 1.2 eV off. The work and the dipole are unchecked. About a fifth of the library was added after this comparison: most of its magnets, ordered alloys and semimetals, every crystal of over 24 atoms, and those with Pr, Nd or a noble gas.", "properties": {"valence offset": {"bar": "missed, with a mean error in a change of 0.92 eV, against a bar of 0.35 and 1.76 for predicting no change", "least_change_taken_as_resolved": "0.95 eV"}, "conduction offset": {"bar": "missed, with a mean error in a change of 0.70 eV, against a bar of 0.35 and 1.42 for predicting no change", "least_change_taken_as_resolved": "0.95 eV"}}}, "known_limit": "Our DFT code often warns that a k-mesh, which is shifted off Γ, lacks the crystal's symmetry. For 107 bulk crystals with that warning, the HSE06 gaps were within 0.1 eV of VASP's. Its effect on the slabs is untested.", "warnings": ["Nothing tests how far the two crystals would react in time, or whether this interface could be grown. Other faces, endings or oxygen contents can give very different values."], "caution": "Some of these results are doubtful; see the notes after them.", "substrate": {"formula": "Ge2ON2", "space_group": "Cmc2_1", "lattice_lengths_A": [9.301, 5.747, 5.109], "face": "(110)", "cells_in_the_ending": 1, "outer_planes_before_relaxing": "GeN, O at 0.4 Å, GeN at 1.4 Å, GeN at 1.9 Å", "on_the_relaxed_bare_face": "each element's outermost atom lies at a depth of 0.0 Å for N, 0.4 Å for Ge and 0.4 Å for O", "hse06_gap_eV": 4.46, "r2scan_rvv10_gap_without_spin_orbit_coupling_eV": 3.38, "spin_orbit_coupling_included": true, "bare_ionisation_energy_eV": 7.93, "bare_electron_affinity_eV": 3.47}, "film": {"formula": "Nb2O5", "space_group": "C2/c", "lattice_lengths_A": [12.77, 4.868, 5.545], "face": "(100)", "cells_in_the_ending": 1, "outer_planes_before_relaxing": "O₂, Nb₂ at 0.8 Å, O₂ at 1.2 Å, O₂ at 2.5 Å", "on_the_relaxed_bare_face": "each element's outermost atom lies at a depth of 0.0 Å for O and 0.7 Å for Nb", "note": "The lattice lengths are the unstrained crystal's, and the bare levels the strained film's.", "hse06_gap_eV": 4.11, "r2scan_rvv10_gap_without_spin_orbit_coupling_eV": 3.09, "spin_orbit_coupling_included": true, "bare_ionisation_energy_eV": 8.76, "bare_electron_affinity_eV": 4.65}, "fit": "1 cell of Nb₂O₅(100) on 1 of Ge₂ON₂(110), with [010] along [001], in 27.9 Å² and 82 atoms; the film is strained by +5.0% and −1.4% in the plane and −1.2% along its normal", "values": {"valence_offset_eV": -0.47, "conduction_offset_eV": -0.83, "work_of_separation_J_per_m2": 2.01, "shortest_distance_across_A": 1.81, "interface_dipole_eV": 0.36, "alignment": "staggered (type II), with the lower conduction edge in Nb₂O₅ and the higher valence edge in Ge₂ON₂"}, "standard_errors": {}, "definitions": {"valence_offset_eV": "The film's valence edge less the substrate's.", "conduction_offset_eV": "The film's conduction edge less the substrate's.", "work_of_separation_J_per_m2": "The energy to part the interface into two relaxed slabs, with the film still strained.", "shortest_distance_across_A": "The shortest distance between an atom of the substrate and one of the film.", "interface_dipole_eV": "How far joining raises the film's levels against the substrate's, from where a common vacuum level puts them."}, "search": ["the learned potential PET-MAD, with D3's dispersion, relaxed 32 placings, and has a work of separation of 1.87 J/m² for this one", "Ge₂ON₂ ends, before relaxing and in one cell of its face, in GeN, O at 0.4 Å, GeN at 1.4 Å, GeN at 1.9 Å", "Nb₂O₅ ends, before relaxing and in one cell of its face, in O₂, Nb₂ at 0.8 Å, O₂ at 1.2 Å, O₂ at 2.5 Å"], "other_endings": [], "bonding": "shortest distance across 1.81 Å (O–Ge, the film's atom first); contacts within 1.17 times their covalent radii and 0.7 Å of both atoms' shortest: O–Ge 3.6 per nm² at 1.81 Å, Nb–N 3.6 per nm² at 2.12 Å, Nb–O 3.6 per nm² at 2.53 Å", "structure": {"cell_A": [[5.109, 0.0, 0.0], [0.0, 5.467, 0.0], [0.0, 0.0, 50.4]], "symbols": "N Ge O N Ge Ge N O Ge N N Ge O N Ge Ge N O Ge N N Ge O N Ge Ge N O Ge N N Ge O N Ge Ge N O Ge N O O Nb Nb O O O O O O Nb Nb O O O O Nb Nb O O O O O O Nb Nb O O O O Nb Nb O O O O O O Nb Nb O O", "substrate_atoms": 40, "positions_from_the_learned_potential_A": [[0.73, 2.43, 6.91], [2.36, 2.77, 7.34], [3.08, 4.34, 7.35], [3.35, 1.56, 8.19], [0.05, 1.74, 8.42], [2.57, 5.45, 8.67], [0.78, 0.11, 8.92], [0.38, 2.78, 9.84], [0.02, 4.46, 10.17], [3.33, 4.81, 10.19], [0.78, 4.81, 11.8], [2.57, 5.13, 11.83], [3.02, 1.32, 12.23], [3.33, 4.02, 13.07], [0.02, 4.19, 13.35], [2.57, 2.42, 13.53], [0.78, 2.59, 13.81], [0.46, 5.3, 14.65], [0.02, 1.48, 15.05], [3.33, 1.81, 15.08], [0.78, 1.79, 16.69], [2.57, 2.11, 16.72], [3.02, 3.77, 17.12], [3.33, 1.0, 17.96], [0.02, 1.17, 18.24], [2.57, 4.87, 18.42], [0.78, 5.04, 18.7], [0.46, 2.27, 19.54], [0.02, 3.93, 19.94], [3.34, 4.25, 19.95], [0.78, 4.23, 21.59], [2.58, 4.54, 21.59], [3.02, 0.7, 22.02], [3.35, 3.38, 22.76], [0.01, 3.53, 23.09], [2.63, 1.82, 23.33], [0.82, 1.94, 23.53], [0.18, 4.59, 24.49], [0.03, 0.88, 24.77], [3.42, 1.37, 24.87], [1.53, 3.51, 43.49], [1.37, 0.77, 43.48], [2.63, 5.02, 42.78], [0.28, 2.28, 42.78], [3.96, 0.89, 42.91], [4.05, 3.62, 42.9], [0.79, 2.24, 40.96], [2.14, 4.97, 40.96], [4.32, 0.32, 39.6], [3.71, 3.05, 39.6], [0.2, 1.76, 39.21], [2.72, 4.49, 39.21], [1.1, 3.65, 38.45], [1.82, 0.92, 38.45], [4.38, 1.97, 37.35], [3.66, 4.7, 37.34], [0.15, 3.86, 36.58], [2.77, 1.12, 36.57], [1.2, 5.26, 36.19], [1.73, 2.52, 36.19], [3.44, 0.62, 34.85], [4.6, 3.35, 34.85], [1.73, 4.19, 33.51], [1.19, 1.46, 33.52], [2.77, 0.13, 33.13], [0.15, 2.86, 33.13], [3.66, 2.02, 32.36], [4.38, 4.75, 32.36], [1.82, 0.33, 31.25], [1.1, 3.06, 31.24], [2.71, 2.22, 30.45], [0.19, 4.96, 30.52], [3.74, 3.65, 30.08], [4.32, 0.92, 30.1], [0.89, 4.49, 28.77], [2.12, 1.74, 28.73], [4.26, 2.75, 27.17], [3.72, 5.42, 27.14], [0.33, 4.2, 27.03], [2.79, 1.52, 26.9], [0.99, 0.64, 26.28], [1.7, 3.22, 26.36]], "relaxed_positions_A": [[0.73, 2.43, 6.91], [2.36, 2.77, 7.34], [3.08, 4.34, 7.35], [3.35, 1.56, 8.19], [0.05, 1.74, 8.42], [2.57, 5.45, 8.67], [0.78, 0.11, 8.92], [0.38, 2.78, 9.84], [0.02, 4.46, 10.17], [3.33, 4.81, 10.19], [0.78, 4.81, 11.8], [2.57, 5.13, 11.83], [3.02, 1.32, 12.23], [3.33, 4.02, 13.07], [0.02, 4.19, 13.35], [2.57, 2.42, 13.53], [0.78, 2.59, 13.81], [0.46, 5.3, 14.65], [0.02, 1.48, 15.05], [3.33, 1.81, 15.08], [0.78, 1.79, 16.69], [2.57, 2.11, 16.72], [3.02, 3.77, 17.12], [3.33, 1.0, 17.96], [0.02, 1.17, 18.24], [2.57, 4.87, 18.42], [0.78, 5.04, 18.7], [0.46, 2.27, 19.54], [0.02, 3.93, 19.94], [3.33, 4.24, 19.95], [0.77, 4.22, 21.6], [2.58, 4.52, 21.59], [3.04, 0.68, 22.03], [3.34, 3.37, 22.77], [0.0, 3.5, 23.09], [2.62, 1.79, 23.34], [0.82, 1.92, 23.54], [0.18, 4.55, 24.52], [0.03, 0.85, 24.77], [3.42, 1.33, 24.88], [1.55, 3.51, 43.47], [1.39, 0.77, 43.47], [2.65, 5.02, 42.76], [0.3, 2.29, 42.76], [3.98, 0.89, 42.9], [4.06, 3.62, 42.89], [0.8, 2.24, 40.95], [2.15, 4.97, 40.95], [4.34, 0.32, 39.58], [3.73, 3.05, 39.59], [0.22, 1.76, 39.19], [2.74, 4.49, 39.19], [1.12, 3.65, 38.44], [1.84, 0.92, 38.44], [4.39, 1.97, 37.33], [3.67, 4.7, 37.33], [0.17, 3.86, 36.56], [2.79, 1.12, 36.56], [1.21, 5.26, 36.18], [1.75, 2.53, 36.18], [3.46, 0.62, 34.84], [4.61, 3.36, 34.84], [1.75, 4.19, 33.5], [1.21, 1.46, 33.5], [2.79, 0.13, 33.11], [0.17, 2.86, 33.12], [3.68, 2.02, 32.35], [4.39, 4.75, 32.35], [1.84, 0.34, 31.23], [1.12, 3.07, 31.23], [2.72, 2.22, 30.44], [0.22, 4.95, 30.5], [3.76, 3.65, 30.07], [4.33, 0.92, 30.09], [0.91, 4.47, 28.76], [2.12, 1.73, 28.73], [4.27, 2.74, 27.15], [3.75, 5.42, 27.13], [0.34, 4.17, 27.01], [2.79, 1.49, 26.9], [1.0, 0.62, 26.27], [1.73, 3.2, 26.34]], "largest_force_eV_per_A": 0.025}, "notes_on_the_results": {"warnings": ["Alone, the slab of Nb₂O₅ has states deep in its gap, as a face that isn't fully reconstructed does. Its bare levels, the dipole and the work may therefore be far from a real surface's, and so may the line-up where the crystals hardly bond."]}, "run_times": ["structure search with the learned potential PET-MAD and D3 (82 atoms): 234 s on 16 vCPUs (AMD EPYC).", "r²SCAN+rVV10 potentials and edges of a bulk crystal in our DFT code, 2 runs (10 to 14 atoms): 5 to 8 s each on 16 vCPUs (AMD EPYC, Intel Xeon).", "HSE06 band edges of a bulk crystal in our DFT code, 2 runs (10 to 14 atoms): 19 to 33 s each on 16 vCPUs (AMD EPYC, Intel Xeon).", "r²SCAN+rVV10 relaxation of a slab in our DFT code, 3 runs (40 to 82 atoms): 60 to 215 s each on 16 vCPUs (AMD EPYC, Intel Xeon).", "r²SCAN+rVV10 single point of a slab in our DFT code, 3 runs (40 to 82 atoms): 26 to 77 s each on 16 vCPUs (Intel Xeon)."]}